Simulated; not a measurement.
{"material": "R-3m Bi₂Te₂Se(0001) on P6₃/mmc BN(0001)", "family": "junctions of semiconductors and insulators", "design": {"substrate": "BN", "film": "Bi2Te2Se", "fit": 1}, "method": "One abrupt interface between two stoichiometric slabs in vacuum, at 0 K, with the film strained to the substrate. Indices are on the axes of each space group's standard setting. Each crystal was relaxed beforehand in r²SCAN+rVV10 in VASP. The learned potential PET-MAD ranked its faces and endings, and with D3 chose the arrangement, and but for magnetic metals and some other magnets set the film's thinning and inner displacements and each slab's far face, which DFT holds as they are. r²SCAN+rVV10 in our DFT code (PAW, 480 eV, dipole correction) relaxed up to 6 Å on each side of the interface, and the same atoms of each slab alone, for up to three pairs of endings. The values are those of the pair with the highest work of separation less the cost of its two cuts, which is the potential's less what the bare slabs gain in DFT. Band edges are those of the unstrained bulk crystals in HSE06, plus any spin–orbit shift, lined up by the atoms' potentials in each slab's middle, and followed to the interface along any field there. The spin–orbit shifts of Bi₂Te₂Se are HSE06's own, on that build. They're how far the whole zone's edges move, against the mean potential, when the coupling is turned on.", "check_against_measurements": {"summary": "The valence offsets were compared with published measurements on 103 pairs, whatever face was measured, and the conduction offsets on 40, many of them derived from measured gaps. They were 0.91 and 0.93 eV off (root mean square). Half of the valence offsets were within 0.38 eV, but 19 missed by over 1 eV, and the worst by 3.9 eV. Sorted afterwards, those with a face that is said to be made neutral by a partly filled plane, or with a warning of a field, did no better than predicting no change, and those with a gap of over 6 eV were about 1.2 eV off. The work and the dipole are unchecked. About a fifth of the library was added after this comparison: most of its magnets, ordered alloys and semimetals, every crystal of over 24 atoms, and those with Pr, Nd or a noble gas.", "properties": {"valence offset": {"bar": "missed, with a mean error in a change of 0.92 eV, against a bar of 0.35 and 1.76 for predicting no change", "least_change_taken_as_resolved": "0.95 eV"}, "conduction offset": {"bar": "missed, with a mean error in a change of 0.70 eV, against a bar of 0.35 and 1.42 for predicting no change", "least_change_taken_as_resolved": "0.95 eV"}}}, "known_limit": "Our DFT code often warns that a k-mesh, which is shifted off Γ, lacks the crystal's symmetry. For 107 bulk crystals with that warning, the HSE06 gaps were within 0.1 eV of VASP's. Its effect on the slabs is untested.", "warnings": ["Nothing tests how far the two crystals would react in time, or whether this interface could be grown. Other faces, endings or oxygen contents can give very different values."], "caution": "Some of these results are doubtful; see the notes after them.", "substrate": {"formula": "BN", "space_group": "P6_3/mmc", "lattice_lengths_A": [2.502, 2.502, 6.471], "face": "(0001)", "cells_in_the_ending": 1, "outer_planes_before_relaxing": "BN, BN at 3.2 Å", "on_the_relaxed_bare_face": "each element's outermost atom lies at a depth of 0.0 Å for B and 0.0 Å for N", "hse06_gap_eV": 5.5, "r2scan_rvv10_gap_without_spin_orbit_coupling_eV": 4.72, "spin_orbit_coupling_included": false, "bare_ionisation_energy_eV": 6.57, "bare_electron_affinity_eV": 1.07}, "film": {"formula": "Bi2Te2Se", "space_group": "R-3m", "lattice_lengths_A": [4.306, 4.306, 30.945], "face": "(0001)", "cells_in_the_ending": 1, "outer_planes_before_relaxing": "Te, Bi at 1.8 Å", "on_the_relaxed_bare_face": "each element's outermost atom lies at a depth of 0.0 Å for Te, 1.7 Å for Bi and 3.6 Å for Se", "note": "The lattice lengths are the unstrained crystal's, and the bare levels the strained film's.", "hse06_gap_eV": 0.24, "r2scan_rvv10_gap_without_spin_orbit_coupling_eV": 0.54, "spin_orbit_coupling_included": true, "bare_ionisation_energy_eV": 5.43, "bare_electron_affinity_eV": 5.19}, "fit": "1 cell of Bi₂Te₂Se(0001) on 3 of BN(0001), with [11-20] along [1-100], in 16.3 Å² and 51 atoms; the film is strained by +0.7% and +0.7% in the plane and +0.5% along its normal", "values": {"valence_offset_eV": 1.33, "conduction_offset_eV": -3.93, "work_of_separation_J_per_m2": 0.27, "shortest_distance_across_A": 3.8, "interface_dipole_eV": 0.18, "alignment": "straddling (type I), with the lower conduction edge in Bi₂Te₂Se and the higher valence edge in Bi₂Te₂Se"}, "standard_errors": {}, "definitions": {"valence_offset_eV": "The film's valence edge less the substrate's.", "conduction_offset_eV": "The film's conduction edge less the substrate's.", "work_of_separation_J_per_m2": "The energy to part the interface into two relaxed slabs, with the film still strained.", "shortest_distance_across_A": "The shortest distance between an atom of the substrate and one of the film.", "interface_dipole_eV": "How far joining raises the film's levels against the substrate's, from where a common vacuum level puts them."}, "search": ["the learned potential PET-MAD, with D3's dispersion, relaxed 32 placings, and has a work of separation of 0.31 J/m² for this one", "BN ends, before relaxing and in one cell of its face, in BN, BN at 3.2 Å", "Bi₂Te₂Se ends, before relaxing and in one cell of its face, in Te, Bi at 1.8 Å"], "other_endings": [], "bonding": "shortest distance across 3.80 Å (Te–B, the film's atom first); contacts within 1.17 times their covalent radii and 0.7 Å of both atoms' shortest: none", "structure": {"cell_A": [[0.0, 4.334, 0.0], [-3.753, -2.167, 0.0], [0.0, 0.0, 61.44]], "symbols": "B N B N B N B N B N B N B N B N B N B N B N B N B N B N B N B N B N B N Te Bi Se Bi Te Te Bi Se Bi Te Te Bi Se Bi Te", "substrate_atoms": 36, "positions_from_the_learned_potential_A": [[-2.49, 1.44, 6.73], [-1.23, 0.72, 6.73], [-1.26, 0.71, 10.06], [-2.51, 1.44, 10.05], [-2.5, 1.44, 13.42], [-1.25, 0.72, 13.42], [-1.25, 0.72, 16.66], [-2.5, 1.44, 16.66], [-2.51, 1.44, 20.02], [-1.26, 0.72, 20.02], [-1.3, 0.71, 23.37], [-2.55, 1.43, 23.36], [-3.74, -0.72, 6.73], [-2.49, 2.89, 6.73], [-2.51, 2.88, 10.06], [-0.01, 1.44, 10.05], [-3.75, -0.72, 13.42], [-2.5, -1.44, 13.42], [-2.5, -1.44, 16.66], [-3.75, -0.72, 16.66], [-0.01, 1.44, 20.02], [-2.51, -1.45, 20.02], [-2.55, -1.46, 23.37], [-0.05, 1.43, 23.36], [-1.23, 3.61, 6.73], [-3.74, 0.72, 6.73], [-0.01, 2.88, 10.06], [-1.26, 3.6, 10.05], [-1.25, 3.61, 13.42], [0.0, 2.89, 13.42], [0.0, 2.89, 16.66], [-1.25, 3.61, 16.66], [-1.26, -0.73, 20.02], [-0.01, 2.89, 20.02], [-0.04, 2.87, 23.37], [-1.3, -0.74, 23.36], [-1.3, 2.15, 54.71], [-2.55, -0.02, 52.96], [-0.05, -0.02, 51.12], [-1.3, 2.15, 49.3], [-2.56, -0.02, 47.55], [-0.06, -0.02, 44.37], [-1.31, 2.15, 42.62], [-2.56, -0.02, 40.78], [-0.05, -0.02, 38.94], [-1.3, 2.15, 37.19], [-2.56, -0.02, 34.01], [-0.06, -0.02, 32.26], [-1.3, 2.15, 30.43], [-2.55, -0.02, 28.61], [-0.05, -0.02, 26.88]], "relaxed_positions_A": [[-2.49, 1.44, 6.73], [-1.23, 0.72, 6.73], [-1.26, 0.71, 10.06], [-2.51, 1.44, 10.05], [-2.5, 1.44, 13.42], [-1.25, 0.72, 13.42], [-1.25, 0.72, 16.66], [-2.5, 1.44, 16.66], [-2.51, 1.44, 20.02], [-1.26, 0.72, 20.02], [-1.3, 0.71, 23.37], [-2.55, 1.43, 23.36], [-3.74, -0.72, 6.73], [-2.49, 2.89, 6.73], [-2.51, 2.88, 10.06], [-0.01, 1.44, 10.05], [-3.75, -0.72, 13.42], [-2.5, -1.44, 13.42], [-2.5, -1.44, 16.66], [-3.75, -0.72, 16.66], [-0.01, 1.44, 20.02], [-2.51, -1.45, 20.02], [-2.55, -1.46, 23.37], [-0.05, 1.43, 23.36], [-1.23, 3.61, 6.73], [-3.74, 0.72, 6.73], [-0.01, 2.88, 10.06], [-1.26, 3.6, 10.05], [-1.25, 3.61, 13.42], [0.0, 2.89, 13.42], [0.0, 2.89, 16.66], [-1.25, 3.61, 16.66], [-1.26, -0.73, 20.02], [-0.01, 2.89, 20.02], [-0.04, 2.87, 23.37], [-1.3, -0.74, 23.36], [-1.3, 2.15, 54.71], [-2.55, -0.02, 52.96], [-0.05, -0.02, 51.12], [-1.3, 2.15, 49.3], [-2.56, -0.02, 47.55], [-0.06, -0.02, 44.37], [-1.31, 2.15, 42.62], [-2.56, -0.02, 40.78], [-0.05, -0.02, 38.94], [-1.3, 2.15, 37.19], [-2.56, -0.02, 34.01], [-0.06, -0.02, 32.26], [-1.3, 2.15, 30.43], [-2.55, -0.02, 28.61], [-0.05, -0.02, 26.88]], "largest_force_eV_per_A": 0.072}, "notes_on_the_results": {"warnings": ["Spin–orbit coupling may close or invert Bi₂Te₂Se's gap, so its edges may be out by a few tenths of an eV.", "The comparison with measurements had no search of the whole zone, and took every spin–orbit shift from r²SCAN, so it doesn't test how the edges of Bi₂Te₂Se are found here."]}, "run_times": ["structure search with the learned potential PET-MAD and D3 (51 atoms): 170 s on 16 vCPUs (AMD EPYC).", "r²SCAN+rVV10 potentials and edges of a bulk crystal in our DFT code, 2 runs (4 to 5 atoms): 3 to 8 s each on 16 vCPUs (AMD EPYC).", "HSE06 band edges of a bulk crystal in our DFT code, 2 runs (4 to 5 atoms): 4 to 10 s each on 16 vCPUs (AMD EPYC).", "r²SCAN+rVV10 relaxation of a slab in our DFT code, 3 runs (15 to 51 atoms): 13 to 79 s each on 16 vCPUs (AMD EPYC, Intel Xeon).", "r²SCAN+rVV10 single point of a slab in our DFT code, 3 runs (15 to 51 atoms): 9 to 39 s each on 16 vCPUs (AMD EPYC).", "HSE06 band edges of BN, at listed points and over the zone, in our DFT code (4 atoms): 6 s on 16 vCPUs (AMD EPYC).", "HSE06 band edges of Bi₂Te₂Se, at listed points and over the zone, in our DFT code (5 atoms): 17 s on 16 vCPUs (Intel Xeon).", "HSE06 band edges of Bi₂Te₂Se over the zone, without and with spin–orbit coupling, each started from r²SCAN, in our DFT code (5 atoms): 172 s on 16 vCPUs (Intel Xeon)."]}